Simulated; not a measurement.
{"material": "R-3m Sb(0001) on F-43m SiGe(110)", "family": "metals on semiconductors and insulators", "design": {"substrate": "SiGe", "film": "Sb", "fit": 1}, "method": "One abrupt interface between two stoichiometric slabs in vacuum, at 0 K, with the film strained to the substrate. Indices are on the axes of each space group's standard setting. Each crystal was relaxed beforehand in r²SCAN+rVV10 in VASP. The learned potential PET-MAD ranked its faces and endings, and with D3 chose the arrangement, and but for magnetic metals and some other magnets set the film's thinning and inner displacements and each slab's far face, which DFT holds as they are. r²SCAN+rVV10 in our DFT code (PAW, 480 eV, dipole correction) relaxed up to 6 Å on each side of the interface, and the same atoms of each slab alone, for up to three pairs of endings. The values are those of the pair with the highest work of separation less the cost of its two cuts, which is the potential's less what the bare slabs gain in DFT. Band edges are those of the unstrained bulk crystals in HSE06, plus any spin–orbit shift from r²SCAN in VASP, lined up by the atoms' potentials in each slab's middle, and followed to the interface along any field there.", "check_against_measurements": {"summary": "The barriers were compared with published measurements on 249 pairs, whatever face was measured and with a pair's two barriers related by its measured gap, and were 0.45 eV off for electrons and 0.53 for holes (root mean square), with the largest misses on wide gaps. Their differences between two substrates under one metal beat predicting none, though for electrons only narrowly without the gaps of over 5 eV, but those between two metals on one substrate didn't: they were 0.44 eV off against 0.38, though 70% of those measured at 0.2 eV or more had the right sign. The works were compared with those of 62 pairs, mostly from liquid drops on ceramics or glass and then raised by 28% (the median by which the solid metals' calculated surface energies exceed their liquids' measured surface tensions), and were 0.76 J/m² too high on average, most of all on nitrides, SiC and diamond, and their differences were worse than predicting none (1.04 against 0.54 J/m²). The dipole is unchecked. Where two metals' barriers were calculated to differ by 0.65 eV or more, the measured difference was typically a third of that, so a ranking of metals is the calculation's, and may not hold in real contacts. The 25 electron barriers that were calculated at 0.6 eV or less, with 1.5 eV or more for holes, were 0.5 eV too low on average. About a fifth of the library was added after this comparison: most of its magnets, ordered alloys and semimetals, every crystal of over 24 atoms, and those with Pr, Nd or a noble gas. Eleven electron barriers with those metals, seven of them Cr's, were then 0.77 eV off, or 0.43 without Cr on BN, which was 2.2 eV too low. Three more were stopped unfinished.", "properties": {"electron barrier": {"bar": "missed, with an error in a change of substrate of 0.63 eV, against a bar of 0.40 and 1.31 for predicting no change", "least_change_taken_as_resolved": "0.65 eV"}, "hole barrier": {"bar": "missed, with an error in a change of substrate of 0.80 eV, against a bar of 0.40 and 1.71 for predicting no change", "least_change_taken_as_resolved": "0.8 eV"}}, "failed": {"a barrier's change between two metals on one substrate": "an error of 0.44 eV, against a bar of 0.40 and 0.38 for predicting no change", "work of separation": "an error in a change of 1.04 J/m², against a bar of 0.45 and 0.54 for predicting no change"}}, "known_limit": "Against measurements of liquid metals on crystals with a gap, this method's works of separation did worse than predicting no change. They are those of ideal, clean faces, and can be many times the measured ones, above all on diamond, SiC and nitrides. Our DFT code often warns that a k-mesh, which is shifted off Γ, lacks the crystal's symmetry. For 107 bulk crystals with that warning, the HSE06 gaps were within 0.1 eV of VASP's. Its effect on the slabs is untested.", "warnings": ["Nothing tests how far the two crystals would react in time, or whether this interface could be grown. Other faces, endings or oxygen contents can give very different values."], "caution": "Some of these results are doubtful; see the notes after them.", "substrate": {"formula": "SiGe", "space_group": "F-43m", "lattice_lengths_A": [5.53, 5.53, 5.53], "face": "(110)", "cells_in_the_ending": 1, "outer_planes_before_relaxing": "SiGe, SiGe at 2.0 Å", "on_the_relaxed_bare_face": "each element's outermost atom lies at a depth of 0.0 Å for Ge and 0.8 Å for Si", "hse06_gap_eV": 1.01, "r2scan_rvv10_gap_without_spin_orbit_coupling_eV": 0.72, "spin_orbit_coupling_included": true, "bare_ionisation_energy_eV": 5.19, "bare_electron_affinity_eV": 4.18}, "film": {"formula": "Sb", "space_group": "R-3m", "lattice_lengths_A": [4.33, 4.33, 11.337], "face": "(0001)", "cells_in_the_ending": 1, "outer_planes_before_relaxing": "Sb, Sb at 1.5 Å", "note": "The lattice lengths are the unstrained crystal's, and the bare levels the strained film's.", "bare_work_function_eV": 4.59}, "fit": "5 cells of Sb(0001) on 4 of SiGe(110), with [10-10] along [1-10], in 86.5 Å² and 144 atoms; the film is strained by +4.3% and +2.2% in the plane and −4.4% along its normal", "values": {"electron_barrier_eV": 0.79, "hole_barrier_eV": 0.22, "work_of_separation_J_per_m2": 0.86, "shortest_distance_across_A": 2.61, "interface_dipole_eV": -0.38}, "standard_errors": {}, "definitions": {"electron_barrier_eV": "The substrate's conduction edge less the Fermi level.", "hole_barrier_eV": "The Fermi level less the substrate's valence edge.", "work_of_separation_J_per_m2": "The energy to part the interface into two relaxed slabs, with the film still strained.", "shortest_distance_across_A": "The shortest distance between an atom of the substrate and one of the film.", "interface_dipole_eV": "How far joining raises the film's levels against the substrate's, from where a common vacuum level puts them."}, "search": ["the learned potential PET-MAD, with D3's dispersion, relaxed 32 placings, and has a work of separation of 0.94 J/m² for this one", "SiGe ends, before relaxing and in one cell of its face, in SiGe, SiGe at 2.0 Å", "Sb ends, before relaxing and in one cell of its face, in Sb, Sb at 1.5 Å", "the far face of SiGe, away from the interface, is capped with hydrogen, which the count of atoms includes"], "other_endings": [], "bonding": "shortest distance across 2.61 Å (Sb–Si, the film's atom first); contacts within 1.17 times their covalent radii and 0.7 Å of both atoms' shortest: Sb–Si 4.6 per nm² at 2.61–2.70 Å, Sb–Ge 3.5 per nm² at 2.77–2.86 Å", "structure": {"cell_A": [[-7.821, 0.0, 0.0], [-3.911, -11.061, 0.0], [0.0, 0.0, 50.4]], "symbols": "Ge Si Ge Si Ge Si Ge Si Ge Si Ge Si Ge Si Ge Si Ge Si Ge Si Ge Si Ge Si H H Ge Si Ge Si Ge Si Ge Si Ge Si Ge Si Ge Si Ge Si Ge Si Ge Si Ge Si Ge Si H H Ge Si Ge Si Ge Si Ge Si Ge Si Ge Si Ge Si Ge Si Ge Si Ge Si Ge Si Ge Si H H Ge Si Ge Si Ge Si Ge Si Ge Si Ge Si Ge Si Ge Si Ge Si Ge Si Ge Si Ge Si H H Sb Sb Sb Sb Sb Sb Sb Sb Sb Sb Sb Sb Sb Sb Sb Sb Sb Sb Sb Sb Sb Sb Sb Sb Sb Sb Sb Sb Sb Sb Sb Sb Sb Sb Sb Sb Sb Sb Sb Sb", "substrate_atoms": 104, "positions_from_the_learned_potential_A": [[-5.86, -2.78, 7.79], [-3.9, -4.13, 7.77], [-7.81, -5.53, 9.71], [-5.86, -1.38, 9.71], [-5.86, -2.76, 11.66], [-7.82, -4.15, 11.66], [-7.82, -5.53, 13.62], [-5.87, -1.38, 13.62], [-5.87, -2.77, 15.57], [-7.82, -4.15, 15.57], [-7.82, -0.0, 17.53], [-5.87, -1.38, 17.53], [-5.87, -2.77, 19.48], [-7.82, -4.15, 19.48], [-7.82, -5.53, 21.44], [-5.87, -1.38, 21.44], [-5.87, -2.77, 23.39], [-7.82, -4.15, 23.39], [-7.83, -5.48, 25.4], [-5.87, -1.43, 25.38], [-5.86, -2.84, 27.35], [-7.88, -4.15, 27.44], [-7.93, -5.72, 29.3], [-5.86, -1.44, 29.27], [-5.86, -1.89, 6.53], [-3.9, -5.01, 6.56], [-1.95, -2.78, 7.79], [-7.81, -4.13, 7.77], [-3.9, -5.53, 9.71], [-1.95, -1.38, 9.71], [-1.95, -2.76, 11.66], [-3.91, -4.15, 11.66], [-3.91, -5.53, 13.62], [-1.96, -1.38, 13.62], [-1.96, -2.77, 15.57], [-3.91, -4.15, 15.57], [-3.91, -0.0, 17.53], [-1.96, -1.38, 17.53], [-1.96, -2.77, 19.48], [-3.91, -4.15, 19.48], [-3.91, -5.53, 21.44], [-1.96, -1.38, 21.44], [-1.96, -2.77, 23.39], [-3.91, -4.15, 23.39], [-3.91, -5.5, 25.36], [-1.96, -1.43, 25.4], [-1.98, -2.68, 27.49], [-3.87, -4.18, 27.38], [-3.82, -5.48, 29.4], [-1.91, -0.96, 29.34], [-1.95, -1.89, 6.53], [-7.81, -5.01, 6.56], [-5.86, -8.31, 7.79], [-3.9, -9.66, 7.77], [-7.81, -11.06, 9.71], [-5.86, -6.91, 9.71], [-5.86, -8.29, 11.66], [-7.82, -9.68, 11.66], [-3.91, 0.0, 13.62], [-5.87, -6.91, 13.62], [-5.87, -8.3, 15.57], [-7.82, -9.68, 15.57], [-7.82, -5.53, 17.53], [-5.87, -6.91, 17.53], [-5.87, -8.3, 19.48], [-7.82, -9.68, 19.48], [-3.91, 0.0, 21.44], [-5.87, -6.91, 21.44], [-5.87, -8.3, 23.39], [-7.82, -9.68, 23.39], [-3.91, -0.05, 25.33], [-5.87, -6.9, 25.38], [-5.86, -8.32, 27.33], [-7.85, -9.68, 27.23], [-7.98, -10.89, 29.29], [-5.8, -6.84, 29.25], [-5.86, -7.42, 6.53], [-3.9, -10.54, 6.56], [-9.77, -8.31, 7.79], [-7.81, -9.66, 7.77], [-11.72, -11.06, 9.71], [-9.77, -6.91, 9.71], [-9.77, -8.29, 11.66], [-3.91, -9.68, 11.66], [0.0, 0.0, 13.62], [-9.78, -6.91, 13.62], [-9.78, -8.3, 15.57], [-3.91, -9.68, 15.57], [-3.91, -5.53, 17.53], [-9.78, -6.91, 17.53], [-9.78, -8.3, 19.48], [-3.91, -9.68, 19.48], [0.0, 0.0, 21.44], [-9.78, -6.91, 21.44], [-9.78, -8.3, 23.39], [-3.91, -9.68, 23.39], [-7.84, -0.06, 25.3], [-9.77, -6.85, 25.28], [-9.79, -8.34, 27.09], [-3.89, -9.7, 27.19], [-11.54, -10.86, 29.24], [-9.87, -7.16, 29.13], [-9.77, -7.42, 6.53], [-7.81, -10.54, 6.56], [-8.06, -7.68, 43.87], [-9.37, -9.89, 42.43], [-2.87, -7.69, 40.17], [-4.19, -9.9, 38.74], [-9.4, -9.91, 36.59], [-2.95, -7.59, 35.09], [-8.2, -7.57, 33.01], [-9.71, -9.2, 30.9], [-4.14, -9.9, 43.87], [-1.55, -1.04, 42.43], [-6.79, -9.9, 40.17], [-4.19, -1.05, 38.74], [-1.58, -1.06, 36.59], [-6.71, -9.88, 35.09], [-4.29, -10.0, 33.06], [-1.72, -1.24, 31.9], [-8.06, -3.26, 43.87], [-9.37, -5.47, 42.43], [-2.87, -3.27, 40.17], [-4.19, -5.48, 38.74], [-9.4, -5.48, 36.59], [-2.99, -3.17, 35.06], [-7.84, -3.23, 33.1], [-9.28, -5.23, 31.66], [-4.14, -1.05, 43.87], [-5.46, -3.26, 42.43], [-6.79, -1.05, 40.17], [-8.1, -3.26, 38.74], [-5.49, -3.27, 36.59], [-6.8, -0.99, 35.18], [-4.32, -1.16, 33.09], [-5.47, -3.14, 31.34], [-4.14, -5.47, 43.87], [-5.46, -7.68, 42.43], [-6.79, -5.48, 40.17], [-8.1, -7.69, 38.74], [-5.49, -7.69, 36.59], [-6.73, -5.51, 35.1], [-4.27, -5.65, 33.12], [-5.64, -7.76, 31.7]], "relaxed_positions_A": [[-5.86, -2.78, 7.79], [-3.9, -4.13, 7.77], [-7.81, -5.53, 9.71], [-5.86, -1.38, 9.71], [-5.86, -2.76, 11.66], [-7.82, -4.15, 11.66], [-7.82, -5.53, 13.62], [-5.87, -1.38, 13.62], [-5.87, -2.77, 15.57], [-7.82, -4.15, 15.57], [-7.82, 0.0, 17.53], [-5.87, -1.38, 17.53], [-5.87, -2.77, 19.48], [-7.82, -4.15, 19.48], [-7.82, -5.53, 21.44], [-5.87, -1.38, 21.44], [-5.87, -2.77, 23.39], [-7.82, -4.15, 23.39], [-7.82, -5.48, 25.39], [-5.87, -1.43, 25.37], [-5.85, -2.85, 27.33], [-7.87, -4.16, 27.45], [-7.94, -5.75, 29.32], [-5.86, -1.46, 29.25], [-5.86, -1.89, 6.53], [-3.9, -5.01, 6.56], [-1.95, -2.78, 7.79], [-7.81, -4.13, 7.77], [-3.9, -5.53, 9.71], [-1.95, -1.38, 9.71], [-1.95, -2.76, 11.66], [-3.91, -4.15, 11.66], [-3.91, -5.53, 13.62], [-1.96, -1.38, 13.62], [-1.96, -2.77, 15.57], [-3.91, -4.15, 15.57], [-3.91, 0.0, 17.53], [-1.96, -1.38, 17.53], [-1.96, -2.77, 19.48], [-3.91, -4.15, 19.48], [-3.91, -5.53, 21.44], [-1.96, -1.38, 21.44], [-1.96, -2.77, 23.39], [-3.91, -4.15, 23.39], [-3.9, -5.49, 25.36], [-1.95, -1.42, 25.39], [-1.96, -2.67, 27.49], [-3.86, -4.17, 27.38], [-3.78, -5.44, 29.42], [-1.91, -0.93, 29.35], [-1.95, -1.89, 6.53], [-7.81, -5.01, 6.56], [-5.86, -8.31, 7.79], [-3.9, -9.66, 7.77], [-7.81, -11.06, 9.71], [-5.86, -6.91, 9.71], [-5.86, -8.29, 11.66], [-7.82, -9.68, 11.66], [-3.91, 0.0, 13.62], [-5.87, -6.91, 13.62], [-5.87, -8.3, 15.57], [-7.82, -9.68, 15.57], [-7.82, -5.53, 17.53], [-5.87, -6.91, 17.53], [-5.87, -8.3, 19.48], [-7.82, -9.68, 19.48], [-3.91, 0.0, 21.44], [-5.87, -6.91, 21.44], [-5.87, -8.3, 23.39], [-7.82, -9.68, 23.39], [-3.9, -0.04, 25.33], [-5.86, -6.89, 25.39], [-5.85, -8.31, 27.35], [-7.84, -9.67, 27.24], [-8.0, -10.87, 29.29], [-5.76, -6.82, 29.29], [-5.86, -7.42, 6.53], [-3.9, -10.54, 6.56], [-9.77, -8.31, 7.79], [-7.81, -9.66, 7.77], [-11.72, -11.06, 9.71], [-9.77, -6.91, 9.71], [-9.77, -8.29, 11.66], [-3.91, -9.68, 11.66], [0.0, 0.0, 13.62], [-9.78, -6.91, 13.62], [-9.78, -8.3, 15.57], [-3.91, -9.68, 15.57], [-3.91, -5.53, 17.53], [-9.78, -6.91, 17.53], [-9.78, -8.3, 19.48], [-3.91, -9.68, 19.48], [0.0, 0.0, 21.44], [-9.78, -6.91, 21.44], [-9.78, -8.3, 23.39], [-3.91, -9.68, 23.39], [-7.83, -0.06, 25.29], [-9.77, -6.85, 25.27], [-9.78, -8.32, 27.08], [-3.88, -9.69, 27.17], [-11.51, -10.86, 29.22], [-9.89, -7.17, 29.12], [-9.77, -7.42, 6.53], [-7.81, -10.54, 6.56], [-8.08, -7.72, 43.91], [-9.39, -9.93, 42.48], [-2.9, -7.72, 40.22], [-4.22, -9.93, 38.79], [-9.43, -9.94, 36.64], [-2.97, -7.61, 35.14], [-8.17, -7.64, 33.01], [-9.77, -9.26, 30.82], [-4.17, -9.93, 43.91], [-1.57, -1.08, 42.48], [-6.81, -9.94, 40.22], [-4.22, -1.08, 38.79], [-1.61, -1.09, 36.64], [-6.78, -9.93, 35.14], [-4.25, -10.03, 33.07], [-1.77, -1.24, 31.93], [-8.08, -3.29, 43.91], [-9.39, -5.5, 42.48], [-2.9, -3.3, 40.22], [-4.22, -5.51, 38.79], [-9.43, -5.51, 36.64], [-3.02, -3.18, 35.08], [-7.87, -3.24, 33.1], [-9.3, -5.29, 31.69], [-4.17, -1.08, 43.91], [-5.48, -3.29, 42.48], [-6.81, -1.09, 40.22], [-8.13, -3.3, 38.79], [-5.52, -3.3, 36.64], [-6.81, -1.05, 35.25], [-4.38, -1.09, 33.06], [-5.51, -3.16, 31.32], [-4.17, -5.5, 43.91], [-5.48, -7.71, 42.48], [-6.81, -5.51, 40.22], [-8.13, -7.72, 38.79], [-5.52, -7.73, 36.64], [-6.81, -5.56, 35.12], [-4.23, -5.63, 33.22], [-5.59, -7.76, 31.77]], "largest_force_eV_per_A": 0.015}, "notes_on_the_results": {"warnings": ["Alone, the slab of SiGe has states deep in its gap, as a face that isn't fully reconstructed does. Its bare levels, the dipole and the work may therefore be far from a real surface's, and so may the line-up where the crystals hardly bond.", "Sb has few states at its Fermi level, which its faces, strain or doping can therefore move, and it's calculated without spin–orbit coupling."]}, "run_times": ["structure search with the learned potential PET-MAD and D3 (144 atoms): 309 s on 16 vCPUs (AMD EPYC).", "r²SCAN+rVV10 potentials and edges of a bulk crystal in our DFT code (2 atoms): 3 s on 16 vCPUs (AMD EPYC).", "HSE06 band edges of a bulk crystal in our DFT code (2 atoms): 4 s on 16 vCPUs (AMD EPYC).", "r²SCAN+rVV10 relaxation of a slab in our DFT code, 3 runs (40 to 144 atoms): 29 to 229 s each on 16 vCPUs (AMD EPYC, Intel Xeon).", "r²SCAN+rVV10 single point of a slab in our DFT code (144 atoms): 315 s on 60 vCPUs (Intel Xeon).", "r²SCAN+rVV10 single point of a slab in our DFT code, 2 runs (40 to 104 atoms): 60 to 151 s each on 16 vCPUs (AMD EPYC)."]}